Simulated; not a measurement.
{"property": "segregation of a dopant, solute or vacancy to a planar fault", "host": "InP", "host_structure": "zinc-blende", "fault": "antiphase boundary on (1 1 0)", "guest": "Ti on a site of In, at a charge of +1", "series": ["Guests on sites of In at the antiphase boundary on (1 1 0) in zinc-blende InP"], "definition": "A segregation energy is that of the cell with the guest at a site, less that with it at the reference, 7.3 Å from the fault's middle. A negative one means that the fault binds the guest. The two elements change places across the boundary, so that as built like atoms bond, as many of each. As the clean fault relaxed, its two sides moved 0.7 Å sideways from the ideal structure's. The cell has a uniform background of opposite charge, and no free carriers. The record is for this charge alone, which needn't be the stable one.", "method": "r²SCAN, with plane waves and PAW, in a fixed periodic cell of 192 sites, in which the faults lie 17 Å apart and the guest 11.8 Å from its images. The learned potential PET-MAD, which knows no charge, relaxed 16 starts, with the guest or its neighbours pushed off each site. r²SCAN relaxed every atom, from each ideal site, shaken and without symmetry. The plane waves faded out smoothly about a cutoff of 360 eV, with Gaussian smearing of 0.01 eV, and energies are taken to zero width. The k-mesh was 2×2×1, shifted off Γ. The DFT code's search for lower electronic states ran on each final structure, and included magnetic ones. HSE06 and PBEsol repeated the main sites as single points on r²SCAN's structures, at 330 and 330 eV. The structures were scaled by 0.995 for PBEsol, which brings the pure host to that functional's own volume. There is no spin–orbit coupling, and no vibration or temperature. Neighbours are listed out to 3.12 Å, or to 1.22 times the nearest one's distance if that is more.", "known_errors": "No segregation energy has been checked against a measurement. Wider or longer cells moved ten guests' energies by 0.003 eV (3%) on average, and at most by 0.019. A search with about three times the starts, and harder shakes, changed one of 32 cases drawn at random by over 0.01 eV: an interstitial H, by 0.08. None of those guests had a lone pair.", "doubts": ["Some of these results are doubtful; see the notes after them."], "segregation_energy_on_the_site_nearest_the_fault's_middle_eV": {"r2SCAN": 0.656, "HSE06": 0.587, "PBEsol": 0.694}, "agreement": "The methods agree on the sign. They span 0.107, or 17% of their mean size.", "lowest_site_near_the_fault": {"height_ang": -3.08, "segregation_energy_eV": {"r2SCAN": -0.005, "HSE06": 0.017, "PBEsol": -0.011}}, "sites": [{"height_ang": -1.02, "segregation_energy_eV": {"r2SCAN": 0.656, "HSE06": 0.587, "PBEsol": 0.694}, "r2SCAN": {"without_the_guest": {"neighbours_ang": "1 P at 2.552, 2 P at 2.594, 1 In at 2.752", "bader_charge_e": 0.67}, "neighbours_ang": "1 P at 2.369, 2 P at 2.444, 1 In at 2.853", "move_off_the_site_ang": 0.31, "bader_charge_e": 1.45, "gap_on_a_mesh_that_misses_the_band_edges_eV": 0.39}}, {"height_ang": -3.08, "segregation_energy_eV": {"r2SCAN": -0.005, "HSE06": 0.017, "PBEsol": -0.011}, "r2SCAN": {"without_the_guest": {"neighbours_ang": "2 P at 2.554, 1 P at 2.573, 1 P at 2.616", "bader_charge_e": 0.97}, "neighbours_ang": "2 P at 2.405, 1 P at 2.419, 1 P at 2.493", "move_off_the_site_ang": 0.02, "bader_charge_e": 1.62, "gap_on_a_mesh_that_misses_the_band_edges_eV": 0.4}}, {"height_ang": -5.27, "segregation_energy_eV": {"r2SCAN": -0.081}, "r2SCAN": {"without_the_guest": {"neighbours_ang": "1 P at 2.545, 1 P at 2.551, 2 P at 2.558", "bader_charge_e": 0.97}, "neighbours_ang": "1 P at 2.390, 3 P at 2.421", "move_off_the_site_ang": 0.05, "bader_charge_e": 1.63, "gap_on_a_mesh_that_misses_the_band_edges_eV": 0.56}}, {"height_ang": -7.27, "role": "the reference", "stands_at_eV": 0.0, "r2SCAN": {"without_the_guest": {"neighbours_ang": "3 P at 2.559, 1 P at 2.564", "bader_charge_e": 0.97}, "neighbours_ang": "1 P at 2.409, 2 P at 2.418, 1 P at 2.423", "move_off_the_site_ang": 0.03, "bader_charge_e": 1.64, "gap_on_a_mesh_that_misses_the_band_edges_eV": 0.58}}], "clean_fault_r2SCAN": {"energy_mJ_per_m2": 469, "expansion_along_the_normal_ang": 0.007, "volume_for_each_site_ang3": 25.77}, "perfect_crystal_r2SCAN": {"space_group": "F-43m (216)", "unstrained_cell_to_which_the_indices_refer": {"a_ang": 5.907, "b_ang": 5.907, "c_ang": 5.907, "alpha": 90.0, "beta": 90.0, "gamma": 90.0}, "bulk_modulus_at_fixed_shape_and_sites_GPa": 68, "unstrained_gap_eV": 1.03}, "structures_r2SCAN": {"about": "The atoms are those nearest the guest, in Å from it, with z along the fault's normal.", "cell_ang": [[0.0, 11.814, 0.0], [-12.53, 0.0, 0.0], [0.0, 0.0, 33.429]], "at_a_height_of_-1.02_ang": ["Ti 0.000 0.000 0.000", "P 0.001 -1.521 -1.815", "P 2.076 1.264 0.253", "P -2.076 1.265 0.252", "In 0.000 -1.973 2.060", "P 2.071 2.259 2.229", "P -2.070 2.259 2.229", "In 0.001 -0.071 -4.014", "In 2.087 2.867 -1.885", "In -2.087 2.868 -1.885", "In -2.128 -3.039 -1.825", "In 2.129 -3.040 -1.825", "In 4.220 -0.277 0.224", "In -4.220 -0.277 0.224", "P 0.000 -0.772 4.343", "In 0.000 3.831 2.253", "P -2.058 -3.588 2.196", "P 2.059 -3.588 2.196", "P -2.098 1.374 -3.959", "P 2.099 1.374 -3.959"], "at_the_reference": ["Ti 0.000 0.000 0.000", "P 0.000 -1.409 -1.954", "P -1.983 1.382 -0.054", "P 1.983 1.382 -0.054", "P 0.000 -1.379 1.992", "In -2.090 -2.933 2.002", "In 2.090 -2.933 2.002", "In -2.069 2.931 2.035", "In 2.069 2.931 2.035", "In 0.000 0.013 -4.135", "In 4.181 -0.025 0.026", "In -4.182 -0.025 0.027", "In -2.072 2.937 -2.148", "In 2.072 2.937 -2.148", "In -2.099 -2.948 -2.126", "In 2.099 -2.948 -2.126", "In 0.000 0.026 4.215"]}, "notes_on_the_results": {"doubts": ["The two farthest sites differ by 0.081 eV, or 12% of the largest energy near the fault, so the reference is that uncertain."]}, "run_times": ["r²SCAN relaxation of the perfect crystal, in the DFT code (2 atoms): 7 s on 8 vCPUs (AMD EPYC).", "a search of a boundary's structures on the learned potential PET-MAD (32 atoms): 33 s on 16 vCPUs (Intel Xeon).", "r²SCAN relaxation of a fault, with single points of it and of the perfect crystal, in the DFT code (32 atoms): 157 s on 16 vCPUs (AMD EPYC).", "a search of a guest's sites and forms on the learned potential PET-MAD (192 atoms): 67 s on 16 vCPUs (AMD EPYC).", "r²SCAN runs of the wide cell without a guest, in the DFT code, 2 runs (192 atoms): 15 to 101 s each on 16 vCPUs (AMD EPYC).", "r²SCAN relaxation and single point of a guest at one site, in the DFT code, 4 runs (192 atoms): 594 to 1,672 s each on 16 vCPUs (AMD EPYC, Intel Xeon).", "HSE06 single points on r²SCAN's structures, in the DFT code (192 atoms): 3,133 s on 32 vCPUs (Intel Xeon).", "PBEsol search for the perfect crystal's volume, in the DFT code (2 atoms): 4 s on 8 vCPUs (AMD EPYC).", "PBEsol single points on r²SCAN's structures, in the DFT code, 3 runs (192 atoms): 480 to 716 s each on 16 vCPUs (Intel Xeon)."]}